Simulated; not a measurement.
{"material": "I4₁/a SrWO₄(112) on Fm-3m SrCl₂(110)", "family": "junctions of semiconductors and insulators", "design": {"substrate": "SrCl2", "film": "SrWO4", "fit": 1}, "method": "One abrupt interface between two stoichiometric slabs in vacuum, at 0 K, with the film strained to the substrate. Indices are on the axes of each space group's standard setting. Each crystal was relaxed beforehand in r²SCAN+rVV10 in VASP. The learned potential PET-MAD ranked its faces and endings, and with D3 chose the arrangement, and but for magnetic metals and some other magnets set the film's thinning and inner displacements and each slab's far face, which DFT holds as they are. r²SCAN+rVV10 in our DFT code (PAW, 480 eV, dipole correction) relaxed up to 6 Å on each side of the interface, and the same atoms of each slab alone, for up to three pairs of endings. The values are those of the pair with the highest work of separation less the cost of its two cuts, which is the potential's less what the bare slabs gain in DFT. Band edges are those of the unstrained bulk crystals in HSE06, plus any spin–orbit shift from r²SCAN in VASP, lined up by the atoms' potentials in each slab's middle, and followed to the interface along any field there.", "check_against_measurements": {"summary": "The valence offsets were compared with published measurements on 103 pairs, whatever face was measured, and the conduction offsets on 40, many of them derived from measured gaps. They were 0.91 and 0.93 eV off (root mean square). Half of the valence offsets were within 0.38 eV, but 19 missed by over 1 eV, and the worst by 3.9 eV. Sorted afterwards, those with a face that is said to be made neutral by a partly filled plane, or with a warning of a field, did no better than predicting no change, and those with a gap of over 6 eV were about 1.2 eV off. The work and the dipole are unchecked. About a fifth of the library was added after this comparison: most of its magnets, ordered alloys and semimetals, every crystal of over 24 atoms, and those with Pr, Nd or a noble gas.", "properties": {"valence offset": {"bar": "missed, with a mean error in a change of 0.92 eV, against a bar of 0.35 and 1.76 for predicting no change", "least_change_taken_as_resolved": "0.95 eV"}, "conduction offset": {"bar": "missed, with a mean error in a change of 0.70 eV, against a bar of 0.35 and 1.42 for predicting no change", "least_change_taken_as_resolved": "0.95 eV"}}}, "known_limit": "Our DFT code often warns that a k-mesh, which is shifted off Γ, lacks the crystal's symmetry. For 107 bulk crystals with that warning, the HSE06 gaps were within 0.1 eV of VASP's. Its effect on the slabs is untested.", "warnings": ["Nothing tests how far the two crystals would react in time, or whether this interface could be grown. Other faces, endings or oxygen contents can give very different values."], "caution": "Some of these results are doubtful; see the notes after them.", "substrate": {"formula": "SrCl2", "space_group": "Fm-3m", "lattice_lengths_A": [6.962, 6.962, 6.962], "face": "(110)", "cells_in_the_ending": 1, "outer_planes_before_relaxing": "SrCl₂, SrCl₂ at 2.5 Å", "on_the_relaxed_bare_face": "each element's outermost atom lies at a depth of 0.0 Å for Cl and 0.3 Å for Sr", "hse06_gap_eV": 6.65, "r2scan_rvv10_gap_without_spin_orbit_coupling_eV": 5.85, "spin_orbit_coupling_included": true, "bare_ionisation_energy_eV": 7.23, "bare_electron_affinity_eV": 0.58}, "film": {"formula": "SrWO4", "space_group": "I4_1/a", "lattice_lengths_A": [5.406, 5.406, 11.843], "face": "(112)", "cells_in_the_ending": 1, "outer_planes_before_relaxing": "O, O₂ at 1.0 Å, Sr₂W₂O at 1.7 Å, O at 2.0 Å (the cut goes through a plane of O₂, and leaves it partly filled, with O)", "on_the_relaxed_bare_face": "each element's outermost atom lies at a depth of 0.0 Å for O, 1.7 Å for W and 1.8 Å for Sr", "note": "The lattice lengths are the unstrained crystal's, and the bare levels the strained film's.", "hse06_gap_eV": 5.95, "r2scan_rvv10_gap_without_spin_orbit_coupling_eV": 4.91, "spin_orbit_coupling_included": true, "bare_ionisation_energy_eV": 8.49, "bare_electron_affinity_eV": 2.54}, "fit": "2 cells of SrWO₄(112) on 3 of SrCl₂(110), with [11-1] along [001], in 102.8 Å² and 216 atoms; the film is strained by −1.2% and −3.4% in the plane and +2.2% along its normal", "values": {"valence_offset_eV": -0.96, "conduction_offset_eV": -1.66, "work_of_separation_J_per_m2": 0.64, "shortest_distance_across_A": 2.55, "interface_dipole_eV": 0.3, "alignment": "staggered (type II), with the lower conduction edge in SrWO₄ and the higher valence edge in SrCl₂"}, "standard_errors": {}, "definitions": {"valence_offset_eV": "The film's valence edge less the substrate's.", "conduction_offset_eV": "The film's conduction edge less the substrate's.", "work_of_separation_J_per_m2": "The energy to part the interface into two relaxed slabs, with the film still strained.", "shortest_distance_across_A": "The shortest distance between an atom of the substrate and one of the film.", "interface_dipole_eV": "How far joining raises the film's levels against the substrate's, from where a common vacuum level puts them."}, "search": ["the learned potential PET-MAD, with D3's dispersion, relaxed 32 placings, and has a work of separation of 0.65 J/m² for this one", "SrCl₂ ends, before relaxing and in one cell of its face, in SrCl₂, SrCl₂ at 2.5 Å", "SrWO₄ ends, before relaxing and in one cell of its face, in O, O₂ at 1.0 Å, Sr₂W₂O at 1.7 Å, O at 2.0 Å (the cut goes through a plane of O₂, and leaves it partly filled, with O)"], "other_endings": [], "bonding": "shortest distance across 2.55 Å (O–Sr, the film's atom first); contacts within 1.17 times their covalent radii and 0.7 Å of both atoms' shortest: O–Sr 5.8 per nm² at 2.55–3.04 Å, Sr–Cl 4.9 per nm² at 2.91–3.12 Å", "structure": {"cell_A": [[0.0, 6.962, 0.0], [-14.769, 0.0, 0.0], [0.0, 0.0, 51.84]], "symbols": "Sr Cl Cl Sr Cl Cl Sr Cl Cl Sr Cl Cl Sr Cl Cl Sr Cl Cl Sr Cl Cl Sr Cl Cl Sr Cl Cl Sr Cl Cl Sr Cl Cl Sr Cl Cl Sr Cl Cl Sr Cl Cl Sr Cl Cl Sr Cl Cl Sr Cl Cl Sr Cl Cl Sr Cl Cl Sr Cl Cl Sr Cl Cl Sr Cl Cl Sr Cl Cl Sr Cl Cl O O O O Sr Sr W W O O O O O O O O Sr Sr W W O O O O O O O O Sr Sr W W O O O O O O O O Sr Sr W W O O O O O O O O Sr Sr W W O O O O O O O O Sr Sr W W O O O O O O O O Sr Sr W W O O O O O O O O Sr Sr W W O O O O O O O O Sr Sr W W O O O O O O O O Sr Sr W W O O O O O O O O Sr Sr W W O O O O O O O O Sr Sr W W O O O O", "substrate_atoms": 72, "positions_from_the_learned_potential_A": [[-7.39, 3.48, 6.98], [-9.85, 5.18, 6.67], [-9.85, 1.79, 6.67], [-9.85, 0.0, 9.09], [-7.38, 1.72, 9.25], [-7.38, 5.25, 9.25], [-7.38, 3.48, 11.67], [-9.85, 5.22, 11.67], [-9.85, 1.74, 11.67], [-9.85, 0.0, 14.14], [-7.38, 1.74, 14.14], [-7.38, 5.22, 14.14], [-7.38, 3.48, 16.6], [-9.85, 5.22, 16.6], [-9.85, 1.74, 16.6], [-9.85, 0.0, 19.06], [-7.38, 1.74, 19.06], [-7.38, 5.22, 19.06], [-7.39, 3.43, 21.5], [-9.74, 5.24, 21.37], [-9.95, 1.88, 21.39], [-9.62, 0.23, 23.69], [-7.21, 1.61, 23.69], [-7.86, 5.03, 24.09], [-2.47, 3.48, 6.98], [-4.93, 5.18, 6.67], [-4.92, 1.79, 6.67], [-4.92, 0.0, 9.09], [-2.46, 1.72, 9.25], [-2.46, 5.25, 9.25], [-2.46, 3.48, 11.67], [-4.92, 5.22, 11.67], [-4.92, 1.74, 11.67], [-4.92, 0.0, 14.14], [-2.46, 1.74, 14.14], [-2.46, 5.22, 14.14], [-2.46, 3.48, 16.6], [-4.92, 5.22, 16.6], [-4.92, 1.74, 16.6], [-4.92, 0.0, 19.06], [-2.46, 1.74, 19.06], [-2.46, 5.22, 19.06], [-2.48, 3.24, 21.71], [-4.91, 4.99, 21.48], [-4.85, 1.53, 21.48], [-5.17, 6.5, 23.91], [-2.82, 1.39, 24.25], [-2.46, 4.9, 24.23], [-12.31, 3.48, 6.98], [-0.0, 5.18, 6.67], [-0.0, 1.79, 6.67], [-14.77, 0.0, 9.09], [-12.31, 1.72, 9.25], [-12.31, 5.25, 9.25], [-12.31, 3.48, 11.67], [0.0, 5.22, 11.67], [0.0, 1.74, 11.67], [0.0, 0.0, 14.14], [-12.31, 1.74, 14.14], [-12.31, 5.22, 14.14], [-12.31, 3.48, 16.6], [0.0, 5.22, 16.6], [0.0, 1.74, 16.6], [0.0, 0.0, 19.06], [-12.31, 1.74, 19.06], [-12.31, 5.22, 19.06], [-12.29, 3.7, 21.61], [-0.15, 5.11, 21.49], [-14.67, 1.69, 21.84], [-0.13, 6.61, 24.05], [-10.77, 2.76, 24.84], [-12.21, 6.26, 23.22], [-10.67, 4.95, 45.17], [-10.46, 1.83, 44.3], [-1.26, 6.6, 44.06], [-0.19, 2.25, 43.86], [-14.71, 4.69, 43.35], [-12.69, 1.36, 43.37], [-10.94, 4.75, 43.49], [-1.64, 1.25, 43.46], [-12.45, 3.77, 43.32], [-11.36, 6.35, 42.76], [-9.53, 4.03, 42.62], [-14.19, 6.82, 41.96], [-9.34, 1.23, 41.68], [-14.23, 3.94, 41.01], [-12.44, 1.73, 40.88], [-11.42, 4.34, 40.41], [-10.95, 6.8, 40.21], [-1.76, 3.31, 40.18], [-14.64, 6.85, 40.23], [-12.83, 3.3, 40.13], [-1.29, 5.81, 39.98], [-0.18, 1.48, 39.49], [-13.27, 6.18, 39.32], [-10.63, 1.92, 38.7], [-13.16, 3.29, 38.37], [-10.52, 5.98, 37.75], [-1.44, 3.75, 37.59], [-0.33, 6.38, 37.14], [-14.67, 1.88, 36.89], [-12.82, 5.37, 36.89], [-10.97, 1.9, 36.93], [-1.75, 5.34, 36.85], [-12.39, 0.87, 36.65], [-11.28, 3.49, 36.19], [-9.58, 1.26, 36.04], [-14.33, 3.97, 35.41], [-9.47, 5.33, 35.09], [-14.22, 1.06, 34.47], [-12.51, 5.8, 34.31], [-11.4, 1.46, 33.85], [-10.97, 3.93, 33.61], [-1.74, 0.45, 33.61], [-14.66, 3.95, 33.65], [-12.82, 0.43, 33.57], [-1.31, 2.92, 33.37], [-0.2, 5.54, 32.91], [-13.27, 3.31, 32.76], [-10.63, 6.01, 32.13], [-13.16, 0.42, 31.81], [-10.57, 3.16, 31.15], [-1.43, 0.91, 31.08], [-0.37, 3.52, 30.61], [-14.68, 6.0, 30.37], [-12.87, 2.54, 30.32], [-10.99, 6.03, 30.37], [-1.8, 2.5, 30.37], [-12.39, 5.0, 30.09], [-11.39, 0.65, 29.63], [-9.64, 5.4, 29.39], [-14.35, 1.1, 28.9], [-9.66, 2.5, 28.49], [-14.27, 5.26, 27.98], [-12.7, 2.91, 27.57], [-11.51, 5.48, 26.92], [-11.2, 0.99, 27.13], [-1.8, 4.62, 27.16], [-14.76, 1.18, 27.15], [-13.05, 4.55, 26.89], [-1.36, 0.08, 26.77], [-0.51, 2.72, 26.49], [-13.48, 0.56, 26.09], [-13.79, 4.63, 25.3], [-3.29, 4.95, 45.17], [-3.08, 1.83, 44.3], [-8.64, 6.6, 44.06], [-7.58, 2.25, 43.86], [-7.33, 4.69, 43.35], [-5.31, 1.36, 43.37], [-3.56, 4.75, 43.49], [-9.02, 1.25, 43.46], [-5.06, 3.77, 43.32], [-3.97, 6.35, 42.76], [-2.14, 4.03, 42.62], [-6.81, 6.82, 41.96], [-1.95, 1.23, 41.68], [-6.85, 3.94, 41.01], [-5.05, 1.73, 40.88], [-4.04, 4.34, 40.41], [-3.56, 6.8, 40.21], [-9.14, 3.31, 40.18], [-7.25, 6.85, 40.23], [-5.45, 3.3, 40.13], [-8.68, 5.81, 39.98], [-7.56, 1.48, 39.49], [-5.88, 6.18, 39.32], [-3.25, 1.92, 38.7], [-5.78, 3.29, 38.37], [-3.14, 5.98, 37.75], [-8.82, 3.75, 37.59], [-7.71, 6.38, 37.14], [-7.28, 1.88, 36.89], [-5.43, 5.37, 36.89], [-3.58, 1.9, 36.93], [-9.13, 5.34, 36.85], [-5.0, 0.87, 36.65], [-3.9, 3.49, 36.19], [-2.19, 1.26, 36.04], [-6.94, 3.97, 35.41], [-2.09, 5.33, 35.09], [-6.83, 1.06, 34.47], [-5.13, 5.8, 34.31], [-4.02, 1.46, 33.85], [-3.59, 3.93, 33.61], [-9.13, 0.45, 33.61], [-7.28, 3.95, 33.65], [-5.44, 0.43, 33.57], [-8.7, 2.92, 33.37], [-7.59, 5.54, 32.91], [-5.88, 3.31, 32.76], [-3.25, 6.01, 32.13], [-5.78, 0.42, 31.81], [-3.22, 3.15, 31.21], [-8.89, 0.87, 30.96], [-7.78, 3.48, 30.46], [-7.34, 5.96, 30.3], [-5.5, 2.48, 30.34], [-3.63, 6.0, 30.39], [-9.22, 2.47, 30.22], [-5.07, 4.98, 30.11], [-3.94, 0.64, 29.69], [-2.2, 5.35, 29.55], [-7.08, 1.01, 28.76], [-2.12, 2.47, 28.61], [-6.97, 5.28, 27.79], [-4.95, 3.01, 27.9], [-4.04, 5.66, 27.5], [-3.62, 1.09, 27.14], [-9.16, 4.53, 26.88], [-7.34, 1.04, 26.99], [-5.43, 4.58, 27.16], [-8.86, 0.2, 26.44], [-7.48, 2.75, 26.61], [-5.85, 0.46, 26.19], [-5.35, 4.44, 25.43]], "relaxed_positions_A": [[-7.39, 3.48, 6.98], [-9.85, 5.18, 6.67], [-9.85, 1.79, 6.67], [-9.85, 0.0, 9.09], [-7.38, 1.72, 9.25], [-7.38, 5.25, 9.25], [-7.38, 3.48, 11.67], [-9.85, 5.22, 11.67], [-9.85, 1.74, 11.67], [-9.85, 0.0, 14.14], [-7.38, 1.74, 14.14], [-7.38, 5.22, 14.14], [-7.38, 3.48, 16.6], [-9.85, 5.22, 16.6], [-9.85, 1.74, 16.6], [-9.85, 0.0, 19.06], [-7.38, 1.74, 19.06], [-7.38, 5.22, 19.06], [-7.4, 3.43, 21.48], [-9.73, 5.25, 21.38], [-9.95, 1.88, 21.39], [-9.61, 0.24, 23.69], [-7.21, 1.62, 23.7], [-7.86, 5.04, 24.1], [-2.47, 3.48, 6.98], [-4.93, 5.18, 6.67], [-4.92, 1.79, 6.67], [-4.92, 0.0, 9.09], [-2.46, 1.72, 9.25], [-2.46, 5.25, 9.25], [-2.46, 3.48, 11.67], [-4.92, 5.22, 11.67], [-4.92, 1.74, 11.67], [-4.92, 0.0, 14.14], [-2.46, 1.74, 14.14], [-2.46, 5.22, 14.14], [-2.46, 3.48, 16.6], [-4.92, 5.22, 16.6], [-4.92, 1.74, 16.6], [-4.92, 0.0, 19.06], [-2.46, 1.74, 19.06], [-2.46, 5.22, 19.06], [-2.48, 3.25, 21.68], [-4.92, 4.98, 21.49], [-4.85, 1.52, 21.49], [-5.17, 6.51, 23.9], [-2.82, 1.4, 24.27], [-2.47, 4.91, 24.25], [-12.31, 3.48, 6.98], [-0.0, 5.18, 6.67], [-0.0, 1.79, 6.67], [-14.77, 0.0, 9.09], [-12.31, 1.72, 9.25], [-12.31, 5.25, 9.25], [-12.31, 3.48, 11.67], [0.0, 5.22, 11.67], [0.0, 1.74, 11.67], [0.0, 0.0, 14.14], [-12.31, 1.74, 14.14], [-12.31, 5.22, 14.14], [-12.31, 3.48, 16.6], [0.0, 5.22, 16.6], [0.0, 1.74, 16.6], [0.0, 0.0, 19.06], [-12.31, 1.74, 19.06], [-12.31, 5.22, 19.06], [-12.29, 3.71, 21.59], [-0.15, 5.11, 21.5], [-14.68, 1.69, 21.84], [-0.12, 6.61, 24.04], [-10.76, 2.76, 24.86], [-12.21, 6.26, 23.22], [-10.67, 4.94, 45.15], [-10.46, 1.82, 44.28], [-1.26, 6.59, 44.05], [-0.19, 2.24, 43.84], [-14.71, 4.68, 43.33], [-12.69, 1.35, 43.36], [-10.94, 4.74, 43.47], [-1.64, 1.24, 43.44], [-12.45, 3.76, 43.3], [-11.35, 6.33, 42.75], [-9.52, 4.02, 42.61], [-14.19, 6.8, 41.94], [-9.33, 1.21, 41.66], [-14.23, 3.93, 40.99], [-12.44, 1.72, 40.86], [-11.42, 4.32, 40.4], [-10.94, 6.79, 40.19], [-1.76, 3.3, 40.17], [-14.64, 6.83, 40.21], [-12.83, 3.29, 40.11], [-1.29, 5.8, 39.96], [-0.18, 1.47, 39.47], [-13.27, 6.16, 39.3], [-10.63, 1.9, 38.68], [-13.16, 3.27, 38.35], [-10.52, 5.96, 37.74], [-1.43, 3.74, 37.57], [-0.32, 6.36, 37.12], [-14.66, 1.87, 36.88], [-12.82, 5.35, 36.87], [-10.97, 1.89, 36.91], [-1.75, 5.33, 36.84], [-12.39, 0.86, 36.64], [-11.28, 3.48, 36.17], [-9.57, 1.25, 36.02], [-14.32, 3.95, 35.4], [-9.47, 5.32, 35.07], [-14.22, 1.05, 34.46], [-12.51, 5.79, 34.29], [-11.4, 1.45, 33.84], [-10.97, 3.92, 33.6], [-1.74, 0.44, 33.59], [-14.66, 3.94, 33.63], [-12.82, 0.42, 33.56], [-1.31, 2.9, 33.36], [-0.2, 5.53, 32.89], [-13.27, 3.3, 32.74], [-10.63, 6.0, 32.12], [-13.16, 0.41, 31.79], [-10.57, 3.16, 31.14], [-1.43, 0.9, 31.08], [-0.37, 3.52, 30.62], [-14.69, 5.99, 30.36], [-12.87, 2.54, 30.31], [-10.99, 6.02, 30.36], [-1.79, 2.49, 30.36], [-12.4, 5.0, 30.06], [-11.38, 0.65, 29.63], [-9.64, 5.39, 29.38], [-14.35, 1.1, 28.91], [-9.64, 2.49, 28.48], [-14.28, 5.26, 27.97], [-12.7, 2.91, 27.57], [-11.52, 5.49, 26.94], [-11.2, 1.0, 27.13], [-1.81, 4.62, 27.15], [-14.78, 1.18, 27.16], [-13.06, 4.55, 26.89], [-1.37, 0.08, 26.78], [-0.49, 2.73, 26.49], [-13.5, 0.55, 26.1], [-13.77, 4.63, 25.29], [-3.28, 4.94, 45.15], [-3.08, 1.82, 44.28], [-8.64, 6.59, 44.05], [-7.58, 2.24, 43.84], [-7.33, 4.68, 43.33], [-5.3, 1.35, 43.36], [-3.56, 4.74, 43.47], [-9.02, 1.24, 43.44], [-5.06, 3.76, 43.3], [-3.97, 6.33, 42.75], [-2.14, 4.02, 42.61], [-6.8, 6.8, 41.94], [-1.95, 1.21, 41.66], [-6.85, 3.93, 40.99], [-5.05, 1.72, 40.86], [-4.04, 4.32, 40.4], [-3.56, 6.79, 40.19], [-9.14, 3.3, 40.17], [-7.25, 6.83, 40.21], [-5.45, 3.29, 40.11], [-8.67, 5.8, 39.96], [-7.56, 1.47, 39.47], [-5.88, 6.16, 39.3], [-3.25, 1.9, 38.68], [-5.78, 3.27, 38.35], [-3.14, 5.96, 37.74], [-8.82, 3.74, 37.57], [-7.71, 6.36, 37.12], [-7.28, 1.87, 36.88], [-5.43, 5.35, 36.87], [-3.58, 1.89, 36.91], [-9.13, 5.33, 36.84], [-5.0, 0.86, 36.64], [-3.89, 3.48, 36.17], [-2.19, 1.25, 36.02], [-6.94, 3.95, 35.4], [-2.08, 5.32, 35.07], [-6.83, 1.05, 34.46], [-5.13, 5.79, 34.29], [-4.02, 1.45, 33.84], [-3.59, 3.92, 33.6], [-9.12, 0.44, 33.59], [-7.27, 3.94, 33.63], [-5.44, 0.42, 33.56], [-8.7, 2.9, 33.36], [-7.59, 5.53, 32.89], [-5.88, 3.3, 32.74], [-3.25, 6.0, 32.12], [-5.78, 0.41, 31.79], [-3.22, 3.15, 31.19], [-8.89, 0.86, 30.95], [-7.78, 3.47, 30.47], [-7.34, 5.96, 30.29], [-5.51, 2.47, 30.32], [-3.63, 5.98, 30.37], [-9.22, 2.46, 30.22], [-5.08, 4.98, 30.1], [-3.93, 0.64, 29.69], [-2.2, 5.32, 29.54], [-7.08, 1.01, 28.76], [-2.11, 2.45, 28.6], [-6.98, 5.28, 27.79], [-4.95, 3.02, 27.88], [-4.05, 5.67, 27.52], [-3.63, 1.09, 27.13], [-9.17, 4.53, 26.87], [-7.34, 1.05, 26.99], [-5.43, 4.59, 27.16], [-8.87, 0.21, 26.45], [-7.47, 2.75, 26.61], [-5.86, 0.44, 26.19], [-5.34, 4.46, 25.43]], "largest_force_eV_per_A": 0.067}, "notes_on_the_results": {"warnings": ["SrWO₄'s bare levels, and so the dipole, are those of its partly filled plane, and may be far from a real surface's. So may the line-up, where the crystals hardly bond.", "The joined cell has rearranged, moving an atom of Cl in SrCl₂ by 2.1 Å, and another search could end elsewhere."]}, "run_times": ["structure search with the learned potential PET-MAD and D3 (216 atoms): 715 s on 16 vCPUs (AMD EPYC).", "r²SCAN+rVV10 potentials and edges of a bulk crystal in our DFT code, 2 runs (3 to 12 atoms): 4 to 6 s each on 16 vCPUs (AMD EPYC).", "HSE06 band edges of a bulk crystal in our DFT code, 2 runs (3 to 12 atoms): 5 to 15 s each on 16 vCPUs (AMD EPYC, Intel Xeon).", "r²SCAN+rVV10 relaxation of a slab in our DFT code, 3 runs (72 to 216 atoms): 27 to 839 s each on 16 vCPUs (AMD EPYC, Intel Xeon).", "r²SCAN+rVV10 single point of a slab in our DFT code, 3 runs (72 to 216 atoms): 40 to 524 s each on 16 vCPUs (Intel Xeon)."]}